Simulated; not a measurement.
{"material": "Im-3m Mo(100) on Pca2₁ PtGeSe(010)", "family": "metals on semiconductors and insulators", "design": {"substrate": "PtGeSe", "film": "Mo", "fit": 1}, "method": "One abrupt interface between two stoichiometric slabs in vacuum, at 0 K, with the film strained to the substrate. Indices are on the axes of each space group's standard setting. Each crystal was relaxed beforehand in r²SCAN+rVV10 in VASP. The learned potential PET-MAD ranked its faces and endings, and with D3 chose the arrangement, and but for magnetic metals and some other magnets set the film's thinning and inner displacements and each slab's far face, which DFT holds as they are. r²SCAN+rVV10 in our DFT code (PAW, 480 eV, dipole correction) relaxed up to 6 Å on each side of the interface, and the same atoms of each slab alone, for up to three pairs of endings. The values are those of the pair with the highest work of separation less the cost of its two cuts, which is the potential's less what the bare slabs gain in DFT. Band edges are those of the unstrained bulk crystals in HSE06, plus any spin–orbit shift from r²SCAN in VASP, lined up by the atoms' potentials in each slab's middle, and followed to the interface along any field there.", "check_against_measurements": {"summary": "The barriers were compared with published measurements on 249 pairs, whatever face was measured and with a pair's two barriers related by its measured gap, and were 0.45 eV off for electrons and 0.53 for holes (root mean square), with the largest misses on wide gaps. Their differences between two substrates under one metal beat predicting none, though for electrons only narrowly without the gaps of over 5 eV, but those between two metals on one substrate didn't: they were 0.44 eV off against 0.38, though 70% of those measured at 0.2 eV or more had the right sign. The works were compared with those of 62 pairs, mostly from liquid drops on ceramics or glass and then raised by 28% (the median by which the solid metals' calculated surface energies exceed their liquids' measured surface tensions), and were 0.76 J/m² too high on average, most of all on nitrides, SiC and diamond, and their differences were worse than predicting none (1.04 against 0.54 J/m²). The dipole is unchecked. Where two metals' barriers were calculated to differ by 0.65 eV or more, the measured difference was typically a third of that, so a ranking of metals is the calculation's, and may not hold in real contacts. The 25 electron barriers that were calculated at 0.6 eV or less, with 1.5 eV or more for holes, were 0.5 eV too low on average. About a fifth of the library was added after this comparison: most of its magnets, ordered alloys and semimetals, every crystal of over 24 atoms, and those with Pr, Nd or a noble gas. Eleven electron barriers with those metals, seven of them Cr's, were then 0.77 eV off, or 0.43 without Cr on BN, which was 2.2 eV too low. Three more were stopped unfinished.", "properties": {"electron barrier": {"bar": "missed, with an error in a change of substrate of 0.63 eV, against a bar of 0.40 and 1.31 for predicting no change", "least_change_taken_as_resolved": "0.65 eV"}, "hole barrier": {"bar": "missed, with an error in a change of substrate of 0.80 eV, against a bar of 0.40 and 1.71 for predicting no change", "least_change_taken_as_resolved": "0.8 eV"}}, "failed": {"a barrier's change between two metals on one substrate": "an error of 0.44 eV, against a bar of 0.40 and 0.38 for predicting no change", "work of separation": "an error in a change of 1.04 J/m², against a bar of 0.45 and 0.54 for predicting no change"}}, "known_limit": "Against measurements of liquid metals on crystals with a gap, this method's works of separation did worse than predicting no change. They are those of ideal, clean faces, and can be many times the measured ones, above all on diamond, SiC and nitrides.", "warnings": ["Nothing tests how far the two crystals would react in time, or whether this interface could be grown. Other faces, endings or oxygen contents can give very different values."], "substrate": {"formula": "PtGeSe", "space_group": "Pca2_1", "lattice_lengths_A": [6.037, 6.093, 6.01], "face": "(010)", "cells_in_the_ending": 1, "outer_planes_before_relaxing": "Se₂, Pt₂ at 0.8 Å, Ge₂ at 1.5 Å, Ge₂ at 3.0 Å", "on_the_relaxed_bare_face": "each element's outermost atom lies at a depth of 0.0 Å for Se, 0.9 Å for Pt and 1.4 Å for Ge", "hse06_gap_eV": 0.9, "r2scan_rvv10_gap_without_spin_orbit_coupling_eV": 0.67, "spin_orbit_coupling_included": true, "bare_ionisation_energy_eV": 5.89, "bare_electron_affinity_eV": 4.99}, "film": {"formula": "Mo", "space_group": "Im-3m", "lattice_lengths_A": [3.149, 3.149, 3.149], "face": "(100)", "cells_in_the_ending": 1, "outer_planes_before_relaxing": "Mo, Mo at 1.6 Å", "note": "The lattice lengths are the unstrained crystal's, and the bare levels the strained film's.", "bare_work_function_eV": 4.24}, "fit": "4 cells of Mo(100) on 1 of PtGeSe(010), with [010] along [001], in 36.3 Å² and 80 atoms; the film is strained by −4.1% and −4.6% in the plane and +2.5% along its normal", "values": {"electron_barrier_eV": 0.23, "hole_barrier_eV": 0.67, "work_of_separation_J_per_m2": 2.88, "shortest_distance_across_A": 2.53, "interface_dipole_eV": -0.99}, "standard_errors": {}, "definitions": {"electron_barrier_eV": "The substrate's conduction edge less the Fermi level.", "hole_barrier_eV": "The Fermi level less the substrate's valence edge.", "work_of_separation_J_per_m2": "The energy to part the interface into two relaxed slabs, with the film still strained.", "shortest_distance_across_A": "The shortest distance between an atom of the substrate and one of the film.", "interface_dipole_eV": "How far joining raises the film's levels against the substrate's, from where a common vacuum level puts them."}, "search": ["the learned potential PET-MAD, with D3's dispersion, relaxed 32 placings, and has a work of separation of 3.00 J/m² for this one", "PtGeSe ends, before relaxing and in one cell of its face, in Se₂, Pt₂ at 0.8 Å, Ge₂ at 1.5 Å, Ge₂ at 3.0 Å"], "other_endings": [], "bonding": "shortest distance across 2.53 Å (Mo–Se, the film's atom first); contacts within 1.17 times their covalent radii and 0.7 Å of both atoms' shortest: Mo–Se 16.5 per nm² at 2.53–2.68 Å, Mo–Pt 11.0 per nm² at 2.82–3.24 Å, Mo–Ge 2.8 per nm² at 3.17 Å", "structure": {"cell_A": [[6.01, 0.0, 0.0], [0.0, 6.037, 0.0], [0.0, 0.0, 50.4]], "symbols": "Se Se Pt Pt Ge Ge Ge Ge Pt Pt Se Se Se Se Pt Pt Ge Ge Ge Ge Pt Pt Se Se Se Se Pt Pt Ge Ge Ge Ge Pt Pt Se Se Se Se Pt Pt Ge Ge Ge Ge Pt Pt Se Se Mo Mo Mo Mo Mo Mo Mo Mo Mo Mo Mo Mo Mo Mo Mo Mo Mo Mo Mo Mo Mo Mo Mo Mo Mo Mo Mo Mo Mo Mo Mo Mo", "substrate_atoms": 48, "positions_from_the_learned_potential_A": [[3.71, 5.34, 7.36], [0.71, 3.72, 7.36], [5.99, 6.03, 8.23], [2.98, 3.03, 8.23], [2.28, 0.7, 8.77], [5.29, 2.32, 8.77], [5.25, 5.31, 10.41], [2.25, 3.74, 10.41], [3.0, 6.0, 11.07], [6.0, 3.06, 11.07], [0.68, 0.71, 11.81], [3.69, 2.31, 11.81], [3.7, 5.33, 13.49], [0.69, 3.72, 13.49], [0.02, 0.05, 14.24], [3.03, 2.97, 14.24], [2.3, 0.72, 14.94], [5.3, 2.3, 14.94], [5.3, 5.32, 16.47], [2.3, 3.73, 16.47], [3.03, 5.98, 17.17], [0.02, 3.07, 17.17], [0.69, 0.7, 17.92], [3.7, 2.32, 17.92], [3.7, 5.33, 19.58], [0.69, 3.72, 19.58], [0.02, 0.05, 20.33], [3.03, 2.97, 20.33], [2.3, 0.72, 21.03], [5.3, 2.3, 21.03], [5.3, 5.32, 22.56], [2.3, 3.73, 22.56], [3.03, 5.98, 23.26], [0.02, 3.07, 23.26], [0.69, 0.7, 24.01], [3.7, 2.32, 24.01], [3.69, 5.34, 25.67], [0.7, 3.72, 25.67], [0.03, 0.04, 26.41], [3.03, 2.97, 26.41], [2.3, 0.71, 27.12], [5.32, 2.31, 27.11], [5.29, 5.27, 28.6], [2.24, 3.75, 28.63], [3.08, 5.88, 29.34], [0.03, 3.13, 29.41], [0.65, 0.6, 30.34], [3.7, 2.18, 29.9], [3.6, 0.57, 43.04], [2.09, 2.08, 41.57], [3.59, 0.57, 39.89], [2.08, 2.08, 38.29], [3.59, 0.57, 36.66], [2.09, 2.08, 35.07], [3.58, 0.55, 33.4], [2.08, 2.16, 31.89], [0.59, 0.57, 43.04], [5.09, 2.08, 41.57], [0.58, 0.57, 39.89], [5.09, 2.08, 38.29], [0.58, 0.57, 36.66], [5.09, 2.08, 35.08], [0.58, 0.55, 33.46], [5.13, 2.1, 31.97], [3.6, 3.59, 43.04], [2.09, 5.1, 41.57], [3.59, 3.59, 39.89], [2.08, 5.1, 38.29], [3.59, 3.59, 36.66], [2.09, 5.1, 35.07], [3.6, 3.59, 33.47], [2.06, 5.08, 31.88], [0.59, 3.59, 43.04], [5.09, 5.1, 41.57], [0.58, 3.59, 39.89], [5.09, 5.1, 38.29], [0.58, 3.59, 36.67], [5.08, 5.1, 35.06], [0.58, 3.6, 33.45], [5.09, 5.12, 31.72]], "relaxed_positions_A": [[3.71, 5.34, 7.36], [0.71, 3.72, 7.36], [5.99, 6.03, 8.23], [2.98, 3.03, 8.23], [2.28, 0.7, 8.77], [5.29, 2.32, 8.77], [5.25, 5.31, 10.41], [2.25, 3.74, 10.41], [3.0, 6.0, 11.07], [6.0, 3.06, 11.07], [0.68, 0.71, 11.81], [3.69, 2.31, 11.81], [3.7, 5.33, 13.49], [0.69, 3.72, 13.49], [0.02, 0.05, 14.24], [3.03, 2.97, 14.24], [2.3, 0.72, 14.94], [5.3, 2.3, 14.94], [5.3, 5.32, 16.47], [2.3, 3.73, 16.47], [3.03, 5.98, 17.17], [0.02, 3.07, 17.17], [0.69, 0.7, 17.92], [3.7, 2.32, 17.92], [3.7, 5.33, 19.58], [0.69, 3.72, 19.58], [0.02, 0.05, 20.33], [3.03, 2.97, 20.33], [2.3, 0.72, 21.03], [5.3, 2.3, 21.03], [5.3, 5.32, 22.56], [2.3, 3.73, 22.56], [3.03, 5.98, 23.26], [0.02, 3.07, 23.26], [0.69, 0.7, 24.01], [3.7, 2.32, 24.01], [3.7, 5.34, 25.66], [0.71, 3.72, 25.66], [0.03, 0.05, 26.42], [3.03, 2.96, 26.41], [2.3, 0.71, 27.13], [5.32, 2.31, 27.12], [5.31, 5.27, 28.61], [2.29, 3.75, 28.63], [3.11, 5.88, 29.38], [0.08, 3.13, 29.43], [0.65, 0.62, 30.28], [3.72, 2.18, 29.91], [3.62, 0.57, 43.09], [2.11, 2.08, 41.62], [3.61, 0.57, 39.94], [2.1, 2.08, 38.34], [3.61, 0.57, 36.67], [2.12, 2.08, 35.1], [3.61, 0.57, 33.42], [2.06, 2.17, 31.9], [0.61, 0.57, 43.09], [5.11, 2.08, 41.62], [0.6, 0.57, 39.94], [5.11, 2.08, 38.34], [0.6, 0.57, 36.68], [5.11, 2.09, 35.11], [0.62, 0.56, 33.49], [5.17, 2.06, 31.97], [3.62, 3.59, 43.09], [2.11, 5.1, 41.62], [3.61, 3.59, 39.94], [2.1, 5.1, 38.34], [3.61, 3.59, 36.68], [2.11, 5.1, 35.09], [3.61, 3.61, 33.47], [2.04, 4.97, 31.83], [0.61, 3.59, 43.09], [5.11, 5.1, 41.62], [0.6, 3.59, 39.94], [5.11, 5.1, 38.34], [0.6, 3.59, 36.68], [5.1, 5.1, 35.09], [0.59, 3.6, 33.49], [5.14, 5.15, 31.78]], "largest_force_eV_per_A": 0.05}, "run_times": ["structure search with the learned potential PET-MAD and D3 (80 atoms): 127 s on 16 vCPUs (AMD EPYC).", "r²SCAN+rVV10 potentials and edges of a bulk crystal in our DFT code (12 atoms): 9 s on 16 vCPUs (AMD EPYC).", "HSE06 band edges of a bulk crystal in our DFT code (12 atoms): 22 s on 16 vCPUs (AMD EPYC).", "r²SCAN+rVV10 relaxation of a slab in our DFT code, 3 runs (32 to 80 atoms): 152 to 899 s each on 16 vCPUs (Intel Xeon).", "r²SCAN+rVV10 single point of a slab in our DFT code, 3 runs (32 to 80 atoms): 49 to 429 s each on 16 vCPUs (Intel Xeon)."]}